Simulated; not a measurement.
{"property": "nucleation of a metal on a surface: a small cluster, flat against heaped", "metal": "Ag", "atoms": 2, "substrate": "monolayer MoS₂", "series": ["Ag clusters on monolayer MoS₂, by the number of atoms", "Clusters of 2 atoms on monolayer MoS₂, by the metal", "Clusters of 2 Ag atoms, by the substrate"], "slab": "It's one free-standing layer. Its cell has 48 atoms.", "method": "Plane-wave PAW DFT, with a dipole correction, a 2×2 k-mesh and 0.03 eV of Gaussian smearing, from which the energies are extrapolated to none. r²SCAN+rVV10 (cutoff 450 eV) chose the structures. PBEsol (420 eV) and rev-vdW-DF2 (420 eV) relaxed those again wherever they give a value, with no wider search. Each of these has its own lattice constant. HSE06+D3(BJ) (420 eV) gives single points on r²SCAN+rVV10's structures. In the DFT code each final energy had a search for lower electronic states with collinear spins, which doesn't try every magnetic order. There is no spin–orbit, zero-point or thermal term, and no vibrations were calculated. The free atom is in each method's lowest state, which needn't be the real atom's.", "search": "The learned potentials PET-MAD-S v1.6.0 and PET-OMat-S v1.0.0 (with D3) and a third one relaxed 350 random, grown and altered starts, and any that split or came within 4.3 Å of its periodic image was dropped. r²SCAN+rVV10 at 450 eV on a 1×1 k-mesh shifted off Γ began to relax 14 of their low structures, and went on with 8, of which 4 had the full settings. A potential also chose some of the relaxations' steps, but every structure here ends on DFT's own forces (at most 0.06 eV/Å, or 0.08 in the other relaxed methods).", "definitions": "A cluster is heaped if an atom sits on top of others, or stands over 1.2 Å above one and clearly further from the slab, so an upright one counts. Any other is called flat, and can be tilted, puckered or even three-dimensional. Either may be a saddle. One under which a bond of the slab has parted counts apart, as reacted. Reactions, alloying and defects weren't searched for. But for their difference, the energies are of the lower of flat and heaped, and a positive binding is a gain.", "known_errors": "This method missed our own marks against measurements. In r²SCAN+rVV10, dimers' binding on metals had a median error of 47% (0.09 eV; always guessing the measured median gives 34%), too strong in 6 of 14, with the right sign in 10 of 11 changes over 0.1 eV. Lone atoms' binding, nearly all on metals, had a median error of 26% (0.53 eV; always guessing the measured median gives 15%), too strong in 21 of 26, with the right sign in 48 of 62 changes over 0.1 eV. Whether the flat cluster of six is the lower gave the observed wetting in 50 of 59 pairs, and wrongly said 'wets' in 9 and 'does not wet' in 0, while guessing that metals alone are wetted gets 50. No nitride, silica or passivated face was among these. A search of twice the effort from another seed, on 25 random pairs of this sort, ended over 0.1 eV lower for 8 of 129 structures and as much higher for 1 (by at most 1.2 eV, or 11% of that one's binding against free atoms). It found 6 forms that the first hadn't, and missed 3. With a denser mesh (and a metal one layer thicker) or a wider sheet, the binding per atom of 12 clusters of four against free atoms moved by at most 0.09 eV (2%). Heaped less flat moved by at most 0.11 eV (10% of its mean size), but for one case whose new search missed the lowest heap, by 2.0 eV.", "energies_eV": {"heaped less flat, for the whole cluster (positive if flat is lower)": {"r²SCAN+rVV10": 0.13, "PBEsol": 0.07, "rev-vdW-DF2": 0.02, "HSE06+D3(BJ)": 0.13}, "binding per atom, against lone adatoms": {"r²SCAN+rVV10": 0.51, "PBEsol": 0.53, "rev-vdW-DF2": 0.52, "HSE06+D3(BJ)": 0.49}, "binding of the last atom, against a lone adatom": {"r²SCAN+rVV10": 1.02, "PBEsol": 1.07, "rev-vdW-DF2": 1.04, "HSE06+D3(BJ)": 0.98}, "energy per atom over the bulk metal": {"r²SCAN+rVV10": 1.79, "PBEsol": 1.73, "rev-vdW-DF2": 1.53}, "binding per atom, against free atoms": {"r²SCAN+rVV10": 1.38, "PBEsol": 1.36, "rev-vdW-DF2": 1.23, "HSE06+D3(BJ)": 1.34}}, "agreement_on_the_sign": {"heaped less flat, for the whole cluster (positive if flat is lower)": "too close to tell, as a value is within 0.05 eV of zero", "binding per atom, against lone adatoms": "all 4 methods agree"}, "structures_in_r²SCAN+rVV10": {"surface_cell_ang": [[12.69, 0.0], [6.34, 10.99]], "flat": {"shape": "a line", "raised_atoms": 0, "distances_between_neighbours_ang": [2.6], "each_atom's_nearest_in_the_slab_ang": ["S 2.66", "S 2.70, S 3.04, S 3.04"], "heights_over_the_clean_slab's_highest_atom_but_H_ang": [2.3, 2.26], "largest_move_of_a_slab_atom_but_H_ang": 0.03, "bader_charge_e": 0.3, "atoms'_Hirshfeld_moments_muB": [0.0, 0.0], "moment_of_the_cell_muB": 0.0, "highest_filled_and_lowest_empty_level_on_the_mesh_from_the_vacuum_eV": [-4.86, -4.05], "binding_within_the_cluster_lifted_off_and_frozen_eV": 1.76, "binding_of_that_frozen_cluster_to_the_slab_eV": 0.99, "distance_to_its_periodic_image_ang": 10.5, "atoms_from_its_middle_ang": ["Ag -1.13 0.65 0.02", "Ag 1.13 -0.65 -0.02"], "nearest_slab_atoms_ang": ["S -2.32 1.34 -2.25", "S 2.43 -1.40 -2.26", "S 0.86 1.36 -2.29", "S -0.75 -1.42 -2.29"]}, "heaped": {"shape": "a line", "raised_atoms": 1, "distances_between_neighbours_ang": [2.54], "each_atom's_nearest_in_the_slab_ang": ["S 4.07", "S 2.51"], "heights_over_the_clean_slab's_highest_atom_but_H_ang": [3.72, 2.2], "largest_move_of_a_slab_atom_but_H_ang": 0.01, "bader_charge_e": 0.13, "atoms'_Hirshfeld_moments_muB": [0.0, 0.0], "moment_of_the_cell_muB": 0.0, "highest_filled_and_lowest_empty_level_on_the_mesh_from_the_vacuum_eV": [-5.07, -4.17], "binding_within_the_cluster_lifted_off_and_frozen_eV": 1.78, "binding_of_that_frozen_cluster_to_the_slab_eV": 0.84, "distance_to_its_periodic_image_ang": 11.1, "atoms_from_its_middle_ang": ["Ag 0.88 0.52 0.76", "Ag -0.88 -0.52 -0.76"], "nearest_slab_atoms_ang": ["S -1.91 -1.11 -2.97", "S 1.26 -1.12 -2.96", "S -0.33 1.64 -2.96"]}}, "states_in_HSE06+D3(BJ)": {"flat": {"moment_of_the_cell_muB": 0.0, "highest_filled_and_lowest_empty_level_on_the_mesh_from_the_vacuum_eV": [-4.86, -3.85]}, "heaped": {"moment_of_the_cell_muB": 0.0, "highest_filled_and_lowest_empty_level_on_the_mesh_from_the_vacuum_eV": [-5.11, -4.01]}, "clean slab": {"band_edges_from_the_vacuum_on_a_3x3_mesh_through_Gamma_eV": [-6.38, -4.23]}, "D3's_part_of_heaped_less_flat_which_can_jump_with_coordination_eV": 0.22}, "lone_adatom": {"binding_against_the_free_atom_eV": {"r²SCAN+rVV10": 0.86, "PBEsol": 0.82, "rev-vdW-DF2": 0.71, "HSE06+D3(BJ)": 0.85}, "in_r²SCAN+rVV10": {"each_atom's_nearest_in_the_slab_ang": ["S 2.70, S 2.70, S 2.70"], "heights_over_the_clean_slab's_highest_atom_but_H_ang": [2.01], "largest_move_of_a_slab_atom_but_H_ang": 0.02, "bader_charge_e": 0.29, "atoms'_Hirshfeld_moments_muB": [0.4], "moment_of_the_cell_muB": 1.0, "highest_filled_and_lowest_empty_level_on_the_mesh_from_the_vacuum_eV": [-4.38, -4.04]}}, "free_atom's_unpaired_electrons": {"r²SCAN+rVV10": 1.0, "PBEsol": 1.0, "rev-vdW-DF2": 1.0, "HSE06+D3(BJ)": 1.0}, "bulk_metal_cohesive_energy_eV": {"r²SCAN+rVV10": 3.17, "PBEsol": 3.09, "rev-vdW-DF2": 2.77}, "clean_slab_in_r²SCAN+rVV10": {"band_edges_from_the_vacuum_on_a_3x3_mesh_through_Gamma_eV": [-6.16, -4.39]}, "run_times": ["relaxations with a learned potential, and not DFT, 6 runs (49 to 50 atoms): 1 to 7 s each on one shared H100.", "search for a cluster's structures on the learned potential PET-MAD-S v1.6.0, 2 runs (49 to 50 atoms): 71 to 85 s each on 8 vCPUs (AMD EPYC, Intel Xeon).", "search for a cluster's structures on the learned potential PET-OMat-S v1.0.0, 2 runs (49 to 50 atoms): 38 to 140 s each on 8 vCPUs (AMD EPYC, Intel Xeon).", "r²SCAN+rVV10 points of a first look at a cluster, in the DFT code, 6 runs (49 to 50 atoms): 65 to 111 s each on 8 vCPUs (AMD EPYC, Intel Xeon).", "r²SCAN+rVV10 points of a first look at a cluster (first steps chosen on PET-MAD-S v1.6.0, corrected to them), in the DFT code, 8 runs (49 to 50 atoms): 58 to 139 s each on 8 vCPUs (AMD EPYC, Intel Xeon).", "r²SCAN+rVV10 points of a first look at a cluster (first steps chosen on PET-OMat-S v1.0.0, corrected to them), in the DFT code, 4 runs (49 to 50 atoms): 72 to 107 s each on 8 vCPUs (AMD EPYC, Intel Xeon).", "r²SCAN+rVV10 points that relax a cluster (first steps chosen on PET-OMat-S v1.0.0, corrected to them), in the DFT code (50 atoms): 46 s on 8 vCPUs (Intel Xeon).", "r²SCAN+rVV10 points that relax a cluster, in the DFT code, 3 runs (49 to 50 atoms): 27 to 97 s each on 8 vCPUs (AMD EPYC, Intel Xeon).", "r²SCAN+rVV10 points that relax a cluster (first steps chosen on PET-MAD-S v1.6.0, corrected to them), in the DFT code, 4 runs (49 to 50 atoms): 29 to 70 s each on 8 vCPUs (AMD EPYC).", "r²SCAN+rVV10 points that relax a cluster, with the search for lower states (first steps chosen on PET-OMat-S v1.0.0, corrected to them), in the DFT code (50 atoms): 218 s on 16 vCPUs (Intel Xeon).", "r²SCAN+rVV10 points that relax a cluster, with the search for lower states, in the DFT code, 4 runs (49 to 50 atoms): 138 to 225 s each on 16 vCPUs (AMD EPYC, Intel Xeon).", "PBEsol points that relax a cluster, with the search for lower states, in the DFT code, 3 runs (49 to 50 atoms): 54 to 153 s each on 16 vCPUs (Intel Xeon).", "rev-vdW-DF2 points that relax a cluster, with the search for lower states, in the DFT code, 3 runs (49 to 50 atoms): 113 to 198 s each on 16 vCPUs (Intel Xeon).", "HSE06+D3(BJ) single point of a cluster on its slab, with the search for lower states, in the DFT code, 3 runs (49 to 50 atoms): 27 to 30 s each on one H200.", "r²SCAN+rVV10 single points of a cluster lifted off its slab, with the search for lower states, in the DFT code, 2 runs (2 atoms): 18 to 21 s each on 8 vCPUs (AMD EPYC).", "r²SCAN+rVV10 scan of a sheet's lattice constant in the DFT code (3 atoms): 13 s on 8 vCPUs (AMD EPYC).", "r²SCAN+rVV10 relaxation of a clean slab (48 atoms): 125 s on 16 vCPUs (AMD EPYC).", "test of whether clusters break a slab's bonds, on the learned potential PET-MAD-S v1.6.0 (52 atoms): 112 s on 4 vCPUs (AMD EPYC).", "test of whether clusters break a slab's bonds, on the learned potential PET-OMat-S v1.0.0 (52 atoms): 92 s on 4 vCPUs (AMD EPYC).", "drawing of a cluster's random starts, 14 runs (49 to 54 atoms): 2 to 3 s each on 4 vCPUs (AMD EPYC).", "r²SCAN+rVV10 points that relax a cluster, with the search for lower states (first steps chosen on PET-MAD-S v1.6.0, corrected to them), in the DFT code (49 atoms): 156 s on 16 vCPUs (Intel Xeon).", "PBEsol scan of a sheet's lattice constant in the DFT code (3 atoms): 12 s on 8 vCPUs (AMD EPYC).", "PBEsol relaxation of a clean slab, 2 runs (48 atoms): 7 to 36 s each on 16 vCPUs (AMD EPYC).", "rev-vdW-DF2 scan of a sheet's lattice constant in the DFT code (3 atoms): 16 s on 8 vCPUs (AMD EPYC).", "rev-vdW-DF2 relaxation of a clean slab, 2 runs (48 atoms): 13 to 48 s each on 16 vCPUs (AMD EPYC).", "r²SCAN+rVV10 single point of a clean slab, with the search for lower states, in the DFT code (48 atoms): 108 s on 16 vCPUs (AMD EPYC).", "r²SCAN+rVV10 states of a free atom in the DFT code (1 atoms): 28 s on 8 vCPUs (AMD EPYC).", "r²SCAN+rVV10 relaxation of a bulk metal in the DFT code (1 atoms): 8 s on 8 vCPUs (AMD EPYC).", "r²SCAN+rVV10 single point of a clean slab, for its band edges, in the DFT code (48 atoms): 11 s on one H200.", "PBEsol single point of a clean slab, with the search for lower states, in the DFT code (48 atoms): 35 s on 16 vCPUs (AMD EPYC).", "PBEsol states of a free atom in the DFT code (1 atoms): 9 s on 8 vCPUs (AMD EPYC).", "PBEsol relaxation of a bulk metal in the DFT code (1 atoms): 8 s on 8 vCPUs (AMD EPYC).", "rev-vdW-DF2 single point of a clean slab, with the search for lower states, in the DFT code (48 atoms): 43 s on 16 vCPUs (AMD EPYC).", "rev-vdW-DF2 states of a free atom in the DFT code (1 atoms): 23 s on 8 vCPUs (AMD EPYC).", "rev-vdW-DF2 relaxation of a bulk metal in the DFT code (1 atoms): 6 s on 8 vCPUs (AMD EPYC).", "HSE06+D3(BJ) single point of a clean slab, with the search for lower states, in the DFT code (48 atoms): 298 s on 32 vCPUs (AMD EPYC).", "HSE06+D3(BJ) states of a free atom in the DFT code (1 atoms): 20 s on 8 vCPUs (AMD EPYC).", "HSE06+D3(BJ) single point of a clean slab, for its band edges, in the DFT code (48 atoms): 9 s on one H200."]}